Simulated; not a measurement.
{"material": "amorphous Si₆₅Ta₁₃Y₁₂Al₁₀ oxide", "family": "silicate, aluminate and oxynitride glasses", "design": {"Al": 10, "Mg": 0, "Sr": 0, "La": 0, "Y": 12, "Sc": 0, "Ta": 13, "Ti": 0, "nitrogen": 0}, "nominal_atomic_percent": {"Si": 22.0, "Ta": 4.4, "Y": 4.06, "Al": 3.38, "O": 66.16}, "method": "One small cell of this glass, which a learned potential quenched from the melt. r²SCAN in the DFT code relaxed the atoms without spin, in a cell whose volume the potential had set, and HSE06 was run on the result. A gap lies between a cell's highest filled and lowest empty levels at Γ, so tail and defect states count. The formation energy is from the elements' crystals and O₂ and N₂ molecules, with no correction. The quench is many orders of magnitude faster than any real melt's, and the glass has no hydrogen or pores, so a deposited film may be denser or lighter. This composition may crystallise or unmix when it is really melted.", "check_against_measurements": "None of these values has been checked against measurements.", "atoms_in_the_cell": {"Al": 2, "O": 51, "Si": 18, "Ta": 3, "Y": 3}, "shows_crystalline_order": false, "formation_energy_ev_per_atom": -3.002, "r2scan_gap_ev": 3.376, "hse06_gap_ev": 4.488, "relaxation": {"converged": true, "steps": 7, "energy_change_ev": -0.157, "largest_force_left_ev_per_angstrom": 0.051}, "structure_from_the_learned_potential": {"cubic_cell_side_angstrom": 10.475, "positions_angstrom": {"Al": [[2.593, 1.163, 7.602], [7.868, 9.815, 7.321]], "O": [[0.09, 4.992, 5.163], [1.37, 4.599, 7.344], [4.419, 7.289, 5.829], [1.225, 0.288, 6.958], [0.404, 0.26, 10.145], [0.046, 2.637, 6.478], [7.159, 5.037, 2.755], [9.077, 4.659, 7.372], [8.449, 8.758, 8.509], [0.69, 2.824, 3.352], [5.492, 2.686, 9.53], [5.097, 9.609, 4.669], [6.417, 5.017, 8.156], [7.415, 2.693, 7.763], [9.646, 7.385, 4.979], [7.882, 1.795, 10.303], [5.591, 2.599, 4.52], [3.065, 1.715, 3.37], [8.6, 8.765, 3.145], [1.765, 2.082, 1.119], [0.945, 6.438, 3.073], [3.03, 2.53, 6.548], [9.578, 8.126, 0.766], [8.8, 5.601, 0.683], [10.35, 6.81, 9.101], [4.051, 0.202, 7.329], [10.273, 0.73, 4.754], [6.005, 8.932, 7.058], [7.021, 2.158, 2.283], [3.534, 5.195, 10.453], [6.884, 7.549, 4.867], [3.735, 4.753, 7.992], [1.796, 7.027, 5.436], [9.415, 1.235, 2.169], [3.199, 7.601, 0.869], [2.844, 10.212, 0.429], [2.428, 1.717, 9.186], [7.131, 7.449, 1.454], [7.643, 10.092, 1.157], [7.15, 4.365, 5.622], [2.664, 4.212, 2.334], [2.194, 8.286, 9.054], [6.181, 5.267, 0.361], [6.482, 0.398, 8.451], [9.192, 0.558, 7.376], [4.664, 9.05, 9.433], [8.166, 9.55, 5.628], [8.754, 2.749, 4.251], [3.574, 6.598, 3.416], [0.951, 5.962, 0.613], [3.266, 4.904, 5.418]], "Si": [[0.46, 6.487, 4.623], [7.318, 5.838, 1.349], [2.889, 4.116, 6.757], [8.339, 8.306, 4.66], [9.925, 1.835, 3.597], [5.179, 9.858, 8.144], [1.801, 0.953, 10.468], [6.874, 1.918, 9.055], [5.612, 8.357, 5.501], [10.35, 1.026, 6.37], [7.489, 4.237, 7.189], [7.98, 1.217, 1.379], [3.221, 8.797, 10.232], [2.105, 2.678, 2.56], [8.226, 8.649, 1.598], [9.964, 6.617, 0.181], [3.291, 6.49, 5.004], [10.397, 4.224, 6.559]], "Ta": [[7.064, 3.455, 3.86], [5.084, 4.54, 9.496], [2.492, 6.035, 1.914]], "Y": [[10.417, 9.175, 8.815], [4.239, 1.064, 4.92], [1.99, 6.077, 9.057]]}}, "structure_relaxed_by_dft": {"cubic_cell_side_angstrom": 10.475, "positions_angstrom": {"Al": [[2.632, 1.191, 7.611], [7.886, 9.803, 7.316]], "O": [[0.073, 5.028, 5.142], [1.375, 4.594, 7.315], [4.437, 7.27, 5.848], [1.286, 0.324, 6.923], [0.394, 0.296, 10.079], [0.04, 2.639, 6.42], [7.17, 4.98, 2.753], [9.096, 4.676, 7.37], [8.432, 8.77, 8.531], [0.624, 2.818, 3.331], [5.49, 2.725, 9.529], [5.078, 9.579, 4.67], [6.429, 5.021, 8.146], [7.461, 2.705, 7.803], [9.668, 7.438, 5.03], [7.857, 1.757, 10.327], [5.599, 2.531, 4.547], [3.019, 1.756, 3.342], [8.594, 8.741, 3.15], [1.7, 2.123, 1.089], [0.949, 6.505, 3.081], [3.061, 2.54, 6.529], [9.545, 8.113, 0.755], [8.815, 5.586, 0.678], [10.346, 6.798, 9.086], [4.067, 0.207, 7.301], [10.324, 0.689, 4.729], [6.016, 8.932, 7.07], [7.019, 2.134, 2.295], [3.565, 5.262, 0.016], [6.898, 7.534, 4.902], [3.728, 4.745, 8.02], [1.814, 7.031, 5.448], [9.396, 1.167, 2.17], [3.193, 7.675, 0.928], [2.821, 10.251, 0.431], [2.463, 1.744, 9.187], [7.121, 7.401, 1.483], [7.604, 10.051, 1.163], [7.185, 4.315, 5.626], [2.568, 4.253, 2.334], [2.201, 8.287, 9.087], [6.228, 5.194, 0.363], [6.474, 0.423, 8.433], [9.277, 0.484, 7.354], [4.656, 9.093, 9.445], [8.131, 9.59, 5.605], [8.703, 2.621, 4.279], [3.564, 6.583, 3.43], [0.959, 6.026, 0.63], [3.304, 4.906, 5.431]], "Si": [[0.466, 6.527, 4.629], [7.344, 5.798, 1.367], [2.907, 4.121, 6.77], [8.333, 8.321, 4.678], [9.905, 1.778, 3.588], [5.177, 9.865, 8.135], [1.781, 0.98, 10.445], [6.871, 1.917, 9.072], [5.618, 8.351, 5.51], [10.398, 1.016, 6.334], [7.519, 4.235, 7.194], [7.955, 1.165, 1.394], [3.213, 8.835, 10.255], [2.04, 2.706, 2.54], [8.208, 8.614, 1.603], [9.953, 6.627, 0.165], [3.306, 6.486, 5.021], [10.403, 4.227, 6.533]], "Ta": [[7.051, 3.39, 3.868], [5.102, 4.571, 9.492], [2.494, 6.087, 1.916]], "Y": [[10.428, 9.22, 8.739], [4.186, 1.036, 4.875], [1.978, 6.092, 9.074]]}}, "run_times": ["a learned potential's quench at 7 K/ps in LAMMPS, 4 melts to a run, 4 runs (399 to 402 atoms): 3,354 to 4,315 s each on 4 vCPUs (AMD EPYC).", "a learned potential's quench of 6 small cells in LAMMPS (80 atoms): 338 s on 4 vCPUs (AMD EPYC).", "r²SCAN relaxation, 6 runs (77 to 83 atoms): 47 to 110 s each on 16 vCPUs (Intel Xeon).", "r²SCAN single point, 6 runs (77 to 83 atoms): 8 to 23 s each on 16 vCPUs (Intel Xeon).", "HSE06 single point, 6 runs (77 to 83 atoms): 16 to 28 s each on 16 vCPUs (Intel Xeon)."]}